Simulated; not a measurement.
{"reaction": "WCl6 + HI → WCl5I + HCl", "what": "Protolysis in the gas: the I of HI takes the place of Cl on W, and that leaves with its H.", "about": "One reaction of two uncharged molecules in the gas. The first is a precursor for atomic layer or chemical vapour deposition, a fragment of one or the product of its earlier exchanges, and the other a co-reactant, etchant, by-product or radical that it may meet. Such reactions run where doses overlap, and are only analogues of those on a surface. The reaction was listed by rule, so the same pair may react faster in another way, and its molecules may never have been made. Each is taken as a monomer, though some, such as BH3 and many of Al's, dimerise. Formulas show which atoms are joined, and no multiple bonds.", "method": {"program": "PySCF 2.15.1, in Gaussian basis sets with density fitting. Elements beyond Kr have scalar-relativistic core potentials, and lighter ones no relativity.", "search": "The learned potential OrbMol-v2 searched each molecule's shapes, conformers and spins. It sought the path from random guesses with the bonds half made, and by drawing the free molecules together, and followed each saddle down on both sides. Isomers of one complex are taken to interconvert freely.", "structures": "The lowest few forms of each molecule and the lowest path's saddles were relaxed in ωB97X-D3(BJ), in def2-TZVP with def2-SVP on C and H. So were that path's intermediates, and the reactants' complex and the deepest one where the potential binds them by over 34 kJ/mol, in one whole spin. That functional also gave the harmonic vibrations (by finite differences), the dipoles, the Mayer bond orders and the Hirshfeld charges, whose free atoms are spherical, spin-restricted Hartree–Fock ones.", "energies": "Single points on those structures in def2-TZVPD, with no counterpoise correction. ωB97M-V is the main method, and each molecule has the spin that is lowest in it. Open shells are unrestricted, and so is a singlet saddle, pair's complex or molecule with a partly filled d shell, where ωB97X-D3(BJ) finds that lower. Those states were tested for stability only in that functional, from which the others start. The d⁰ molecules of Cr, Ru and Os were tested too, unless a doubt says otherwise, but are taken as open shells only where all four functionals prefer that by 8 kJ/mol or more, since exact exchange favours it. Other singlet molecules are restricted and untested. r²SCAN has no exact exchange, and usually puts barriers too low. Spin–orbit coupling is left out, but for the levels of free O, OH and halogen atoms, which are from separate first-order PBE0 runs in our DFT code.", "CCSD(T)": "On restricted Hartree–Fock orbitals with a frozen core, in def2-TZVPP, plus MP2's change on going to def2-QZVPP. It isn't extrapolated to a complete basis. Transition metals' outer s and p shells, and the d shells of Ga to Br and In to I, are correlated in these valence bases with no counterpoise correction, which overbinds their saddles and complexes (by up to 26 kJ/mol, or 39%, in a few tests in MP2).", "thermal_terms": "Ideal gases at 1 bar, of rigid rotors with unscaled harmonic vibrations, each in one conformer. The entropy of modes under about 100 cm⁻¹ is damped by Grimme's formula. All the methods share these terms.", "rates": "Transition-state theory from the free reactants over each saddle, with Eckart's tunnelling. That is in series with their meeting, as hard spheres 5 Å across, and with the products' parting, by detailed balance with such a meeting (or for a single product, with its falling apart at kT/h). They're forward rates, in the limit of high pressure, with any complex in a steady state. An error of 10 kJ/mol changes one eightfold at 300 °C. The shared entropies' error can be tenfold too, and isn't in the spread."}, "known_errors": ["Against measurements on small molecules, ωB97M-V missed three of our five marks. Its reaction enthalpies are off by 7 kJ/mol on average (8%) in 27 cases with no transition metal, which passed, and by 20 (24%) in 14 with one, which missed. Its 16 rates of abstraction are off threefold on average, which passed. Its 12 other rates are off twentyfold, and their changes between like cases by 106%, which missed. The worst are its only two of transition metals: Ti(NMe2)4 with NH3 is ten million times too slow, for no known reason, and Fe(CO)4 with H2, which changes spin, 20,000 times too fast. Its 20 activation energies are off by 7 kJ/mol (42%), which missed. In that order CCSD(T), which lacks that Ti case, is off by 6%, 16%, elevenfold, eightfold and 21%. Four more cases have no calculated rate. Nearly all the rates are of silanes and germanes, and none is of Mo, W, Ru, Rh or Ir, nor of an exchange between centres, a silylation, an addition to an oxo or a transfer of O.", "In 47 random cases with a rate, most of them small, a separate search from other random starts gave one over ten times higher in 1 (2%), by 300,000 times, and over ten times lower in 2.", "DFT refines only the potential's lowest saddle for a stage, unless that fails. "], "molecules": {"WCl6": {"spin": "singlet", "reacting_bonds": ["W–Cl 2.27 Å, order 1.17"], "charges_e": ["W +0.57"], "dipole_D": 0.01, "symmetry_number": 24}, "HI": {"spin": "singlet", "reacting_bonds": ["H–I 1.61 Å, order 0.99"], "dipole_D": 0.51, "symmetry_number": 1}, "WCl5I": {"spin": "singlet", "reacting_bonds": ["W–I 2.61 Å, order 1.24"], "charges_e": ["W +0.53"], "dipole_D": 0.83, "symmetry_number": 4}, "HCl": {"spin": "singlet", "reacting_bonds": ["H–Cl 1.28 Å, order 0.99"], "dipole_D": 1.26, "symmetry_number": 1}}, "reaction_enthalpy_at_298_K_kJ_mol": {"ωB97M-V": 15.8, "PW6B95-D3(BJ)": 4.8, "PBE0-D3(BJ)": 5.6, "r²SCAN-D4": 12.4, "CCSD(T)": 1.8, "range": "14.0 kJ/mol, 173% of their mean size", "signs": "too near zero to tell"}, "of_which_zero_point_kJ_mol": 1.4, "reaction_entropy_at_298_K_J_mol_K": 13.9, "ωB97M-V_reaction_free_energy_at_1_bar_kJ_mol": {"100 °C": 10.9, "200 °C": 9.9, "300 °C": 8.9, "400 °C": 8.0}, "paths": [{"whole_spin": "singlet", "tries": 192, "path": "The lowest found. A lower one may exist.", "stages": [{"saddle_between": "the reactants' complex and the products' complex, by descents in DFT", "imaginary_mode_cm-1": "726i", "enthalpy_over_the_free_reactants_at_298_K_kJ_mol": {"ωB97M-V": 124.3, "PW6B95-D3(BJ)": 117.7, "PBE0-D3(BJ)": 115.5, "r²SCAN-D4": 129.1, "CCSD(T)": 114.3, "range": "14.8 kJ/mol, 12% of their mean size", "signs": "agree"}, "of_which_zero_point_kJ_mol": 0.1, "entropy_at_298_K_J_mol_K": -123.9, "parting": ["W–Cl 2.56 Å, order 0.69", "H–I 1.73 Å, order 0.68"], "forming": ["W–I 2.89 Å, order 0.68", "H–Cl 1.72 Å, order 0.27"], "charge_on_the_first_reactants_atoms_e": -0.17, "structure_Å": "W 0.00 0.00 0.00; Cl 0.86 0.09 -2.14; Cl -1.67 1.10 -1.31; Cl 1.02 1.91 0.60; Cl -1.36 -1.80 0.02; Cl 0.41 -0.60 2.45; Cl 1.84 -1.39 0.09; I -2.07 1.09 1.69; H -1.01 0.31 2.81"}]}], "rates": {"°C": [100, 200, 300, 400], "log10_rate_constant_cm3_per_molecule_and_s": {"ωB97M-V": [-30.1, -26.3, -23.8, -22.0], "PW6B95-D3(BJ)": [-29.2, -25.6, -23.2, -21.5], "PBE0-D3(BJ)": [-28.9, -25.4, -23.0, -21.3], "r²SCAN-D4": [-30.8, -26.9, -24.2, -22.4], "CCSD(T)": [-28.7, -25.2, -22.9, -21.2], "range": [2.1, 1.7, 1.3, 1.2]}, "ωB97M-V_log10_chance_per_collision": [-20.5, -16.7, -14.2, -12.5], "ωB97M-V_limited_at_300_°C_by": "a saddle", "ωB97M-V_tunnelling_factor_at_the_highest_saddle": [1.4, 1.2, 1.2, 1.1]}, "run_times": ["search over shapes, conformers and spins, with the learned potential OrbMol-v2, 4 runs (2 to 7 atoms): 7 to 29 s each on 4 vCPUs (AMD EPYC, Intel Xeon).", "ωB97X-D3(BJ) relaxations and vibrations, and single points in four functionals, in PySCF, 2 runs (7 atoms): 543 to 833 s each on 8 vCPUs (AMD EPYC).", "ωB97X-D3(BJ) relaxations and vibrations, and single points in four functionals, in PySCF, 2 runs (2 atoms): 8 to 11 s each on 4 vCPUs (AMD EPYC).", "search for a reaction's path, with the learned potential OrbMol-v2, 2 runs (9 atoms): 159 to 176 s each on 16 vCPUs (AMD EPYC, Intel Xeon).", "ωB97X-D3(BJ) saddle search and vibrations, and single points in four functionals, in PySCF (9 atoms): 2,922 s on 16 vCPUs (Intel Xeon).", "CCSD(T) in a triple-zeta basis, and MP2 in that and a quadruple-zeta one, in PySCF (9 atoms): 3,637 s on 32 vCPUs (AMD EPYC).", "CCSD(T) in a triple-zeta basis, and MP2 in that and a quadruple-zeta one, in PySCF, 2 runs (7 atoms): 1,409 to 1,834 s each on 16 vCPUs (AMD EPYC, Intel Xeon).", "CCSD(T) in a triple-zeta basis, and MP2 in that and a quadruple-zeta one, in PySCF, 2 runs (2 atoms): 4 to 5 s each on 4 vCPUs (AMD EPYC)."]}